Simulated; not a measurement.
{"series": "Pairs of Ta on a site of Zr with a defect on a site of Zr in monoclinic ZrO2, at the charge 0", "what_changes": "the partner", "about": "These values are gathered from the members' own records, and the series may have further members that aren't given here. A pair of members is compared in the methods that have both. The methods disagree on it if two put it in opposite orders, each by more than any stated margin, and it's otherwise too close to tell if one is within that margin. Signs are counted likewise. A percentage is null where the mean size is within the margin. Agreement between methods doesn't show that they're right.", "quantities": [{"quantity": "the relaxation volume, in Å³", "methods_and_checks": ["Plane-wave PAW DFT, from supercells' stresses, with each method on its own lattice. Against measurements, and as a share of their mean size, HSE06 missed the volumes of 12 dopants in Si, Ge, GaAs and diamond by 20% on average, the pressure shifts of 16 levels in Si, Ge, GaAs and InP by 19%, and the traceless dipoles of 6 defects in Si and diamond by 26%, with every clear sign right. Most of those levels' shifts are largely the band's own. No other host was checked, and so no oxide or nitride."], "members": [{"member": "Al on a site of Zr", "HSE06": -9.1, "DD-r²SCAN": -8.7, "r²SCAN": -8.4}, {"member": "Ga on a site of Zr", "HSE06": -6.4, "DD-r²SCAN": -6.3, "r²SCAN": -6.0}, {"member": "La on a site of Zr", "HSE06": 9.5, "DD-r²SCAN": 8.7, "r²SCAN": 8.8}, {"member": "Sc on a site of Zr", "HSE06": -4.3, "DD-r²SCAN": -4.5, "r²SCAN": -4.6, "HSEsol": -4.4}, {"member": "Y on a site of Zr", "HSE06": 2.5, "DD-r²SCAN": 2.1, "r²SCAN": 2.1, "HSEsol": 2.0}], "agreement": {"margin": 0.7, "all methods": {"on_each_member's_sign": {"agree": 5, "disagree": 0}, "on_each_pair's_order": {"agree": 10, "disagree": 0}}, "DD-r²SCAN against HSE06": {"on_each_member's_sign": {"agree": 5, "disagree": 0}, "on_each_pair's_order": {"agree": 10, "disagree": 0}, "mean_difference": -0.18, "mean_absolute_difference_as_percent_of_the_mean_size": 6.0, "mean_absolute_difference_in_changes_between_members_as_percent_of_their_mean_size": 6.3}, "r²SCAN against HSE06": {"on_each_member's_sign": {"agree": 5, "disagree": 0}, "on_each_pair's_order": {"agree": 10, "disagree": 0}, "mean_difference": -0.06, "mean_absolute_difference_as_percent_of_the_mean_size": 7.9, "mean_absolute_difference_in_changes_between_members_as_percent_of_their_mean_size": 7.8}, "HSEsol against HSE06": {"on_each_member's_sign": {"agree": 2, "disagree": 0}, "on_each_pair's_order": {"agree": 1, "disagree": 0}, "mean_difference": -0.3, "mean_absolute_difference_as_percent_of_the_mean_size": 8.8, "mean_absolute_difference_in_changes_between_members_as_percent_of_their_mean_size": 5.9}}}]}